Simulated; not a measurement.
{"series": "On ZnF₂(110), one Zn atom takes one THF after another", "what_changes": "their number", "about": "These values are gathered from the members' own records, and the series may have further members that aren't given here. A pair of members is compared in the methods that have both. The methods disagree on it if two put it in opposite orders, each by more than any stated margin, and it's otherwise too close to tell if one is within that margin. Signs are counted likewise. A percentage is null where the mean size is within the margin. Agreement between methods doesn't show that they're right.", "quantities": [{"quantity": "the energy of the whole removal from this site, in eV", "methods_and_checks": ["A model of a step in thermal atomic layer etching. Materials and reagents are varied systematically, so this pair needn't be a known or workable etch. Each value is the energy of its equation's right side less the left, so a large positive one is a very unfavourable step. What isn't in square brackets is a gas. Each gas is the one written molecule, though some would condense or form dimers, as those of Al and Ga do strongly. Plane-wave PAW DFT, with no zero-point terms. Learned potentials proposed the structures, r²SCAN+rVV10 converged them, and any other method is a single point on those. RPBE has no dispersion term, so can put a state that dispersion binds, as it does a large adsorbed molecule, far too high. This sort of step hasn't been checked against measurements on surfaces. With two or more ligands on the atom, one search alone can miss a far lower form. "], "members": [{"member": "1", "note": "[surface] + THF → [vacancy] + ZnF₂(THF). In r²SCAN+rVV10 the vacancy can heal by 0.7 eV.", "r²SCAN+rVV10": 3.13, "HSE06-D3(BJ)": 2.79, "rev-vdW-DF2": 2.37, "RPBE": 1.39, "ωB97M-V": 3.0}, {"member": "2", "note": "[surface] + 2 THF → [vacancy] + ZnF₂(THF)₂. In r²SCAN+rVV10 the vacancy can heal by 0.7 eV.", "r²SCAN+rVV10": 2.28, "HSE06-D3(BJ)": 2.08, "rev-vdW-DF2": 1.71, "RPBE": 1.16, "ωB97M-V": 2.19}], "agreement": {"margin": 0.03, "all methods but RPBE": {"on_each_member's_sign": {"agree": 2, "disagree": 0}, "on_each_pair's_order": {"agree": 1, "disagree": 0}}, "all methods": {"on_each_member's_sign": {"agree": 2, "disagree": 0}, "on_each_pair's_order": {"agree": 1, "disagree": 0}}, "HSE06-D3(BJ) against r²SCAN+rVV10": {"on_each_member's_sign": {"agree": 2, "disagree": 0}, "on_each_pair's_order": {"agree": 1, "disagree": 0}, "mean_difference": -0.27, "mean_absolute_difference_as_percent_of_the_mean_size": 10.0, "mean_absolute_difference_in_changes_between_members_as_percent_of_their_mean_size": 16.5}, "rev-vdW-DF2 against r²SCAN+rVV10": {"on_each_member's_sign": {"agree": 2, "disagree": 0}, "on_each_pair's_order": {"agree": 1, "disagree": 0}, "mean_difference": -0.665, "mean_absolute_difference_as_percent_of_the_mean_size": 24.6, "mean_absolute_difference_in_changes_between_members_as_percent_of_their_mean_size": 22.4}, "ωB97M-V against r²SCAN+rVV10": {"on_each_member's_sign": {"agree": 2, "disagree": 0}, "on_each_pair's_order": {"agree": 1, "disagree": 0}, "mean_difference": -0.11, "mean_absolute_difference_as_percent_of_the_mean_size": 4.1, "mean_absolute_difference_in_changes_between_members_as_percent_of_their_mean_size": 4.7}, "RPBE against r²SCAN+rVV10": {"on_each_member's_sign": {"agree": 2, "disagree": 0}, "on_each_pair's_order": {"agree": 1, "disagree": 0}, "mean_difference": -1.43, "mean_absolute_difference_as_percent_of_the_mean_size": 52.9, "mean_absolute_difference_in_changes_between_members_as_percent_of_their_mean_size": 72.9}}}, {"quantity": "the energy of the whole removal from the bulk crystal, in eV", "methods_and_checks": ["A model of a step in thermal atomic layer etching. Materials and reagents are varied systematically, so this pair needn't be a known or workable etch. Each value is the energy of its equation's right side less the left, so a large positive one is a very unfavourable step. What isn't in square brackets is a gas. Each gas is the one written molecule, though some would condense or form dimers, as those of Al and Ga do strongly. Plane-wave PAW DFT, with no zero-point terms. Learned potentials proposed the structures, r²SCAN+rVV10 converged them, and any other method is a single point on those. RPBE has no dispersion term, so can put a state that dispersion binds, as it does a large adsorbed molecule, far too high. This sort of step hasn't been checked against measurements on surfaces. With two or more ligands on the atom, one search alone can miss a far lower form. "], "members": [{"member": "1", "note": "[Zn's share of the crystal] + THF → ZnF₂(THF).", "r²SCAN+rVV10": 1.95, "HSE06-D3(BJ)": 1.78, "rev-vdW-DF2": 1.44, "RPBE": 0.84, "ωB97M-V": 1.87}, {"member": "2", "note": "[Zn's share of the crystal] + 2 THF → ZnF₂(THF)₂.", "r²SCAN+rVV10": 1.1, "HSE06-D3(BJ)": 1.07, "rev-vdW-DF2": 0.78, "RPBE": 0.61, "ωB97M-V": 1.06}], "agreement": {"margin": 0.03, "all methods but RPBE": {"on_each_member's_sign": {"agree": 2, "disagree": 0}, "on_each_pair's_order": {"agree": 1, "disagree": 0}}, "all methods": {"on_each_member's_sign": {"agree": 2, "disagree": 0}, "on_each_pair's_order": {"agree": 1, "disagree": 0}}, "HSE06-D3(BJ) against r²SCAN+rVV10": {"on_each_member's_sign": {"agree": 2, "disagree": 0}, "on_each_pair's_order": {"agree": 1, "disagree": 0}, "mean_difference": -0.1, "mean_absolute_difference_as_percent_of_the_mean_size": 6.6, "mean_absolute_difference_in_changes_between_members_as_percent_of_their_mean_size": 16.5}, "rev-vdW-DF2 against r²SCAN+rVV10": {"on_each_member's_sign": {"agree": 2, "disagree": 0}, "on_each_pair's_order": {"agree": 1, "disagree": 0}, "mean_difference": -0.415, "mean_absolute_difference_as_percent_of_the_mean_size": 27.2, "mean_absolute_difference_in_changes_between_members_as_percent_of_their_mean_size": 22.4}, "ωB97M-V against r²SCAN+rVV10": {"on_each_member's_sign": {"agree": 2, "disagree": 0}, "on_each_pair's_order": {"agree": 1, "disagree": 0}, "mean_difference": -0.06, "mean_absolute_difference_as_percent_of_the_mean_size": 3.9, "mean_absolute_difference_in_changes_between_members_as_percent_of_their_mean_size": 4.7}, "RPBE against r²SCAN+rVV10": {"on_each_member's_sign": {"agree": 2, "disagree": 0}, "on_each_pair's_order": {"agree": 1, "disagree": 0}, "mean_difference": -0.8, "mean_absolute_difference_as_percent_of_the_mean_size": 52.5, "mean_absolute_difference_in_changes_between_members_as_percent_of_their_mean_size": 72.9}}}]}